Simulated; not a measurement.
{"formula": "CuPt2F12", "space_group": "P-1", "property": "plasma frequency and Fermi velocity", "method": {"name": "r²SCAN+U+rVV10 (U = 3 eV on Cu)", "program": "The DFT code and BoltzTraP2 26.3.1", "known_error": "In our tests on 28 metals, its plasma frequencies missed the measured ones by 13% in the median and were mostly too high, most of all in the magnets Fe and FeSn, at 1.7 and 2.6 times the measured."}, "notes": ["BoltzTraP2 interpolated the bands from 1684 irreducible k-points. The sums over the Fermi surface are at 300 K, without spin–orbit coupling. The plasma frequency is Drude's, unscreened. All electrons are taken to have one mean free path λ, which isn't calculated. Correlations that make electrons heavier are left out.", "These figures depend on the U, and this method can leave a real Mott insulator metallic.", "These are the figures of the magnetic order that is given, and can change much with that order.", "The remaining notes are on the crystal's structure and ground state.", "The ground state's two gaps alone don't show whether spin–orbit coupling has inverted the bands.", "The magnetic orders were compared without spin–orbit coupling, which is strong on Pt, and can change which is lowest.", "r²SCAN+U+rVV10 can choose the wrong magnetic order, or give one to a crystal that really has none."], "caution": "The crystal's structure or ground state is in some doubt; see the notes after the results.", "structure": {"cell": {"a": 4.907, "b": 5.321, "c": 8.254, "alpha": 73.32, "beta": 88.53, "gamma": 63.31}, "sites": [["Cu", "1a", 0, 0, 0], ["Pt", "2i", 0.249, 0.5008, 0.7458], ["F", "2i", 0.0286, 0.2625, 0.4493], ["F", "2i", 0.0307, 0.2564, 0.1273], ["F", "2i", 0.0429, 0.2453, 0.795], ["F", "2i", 0.4437, 0.7425, 0.7001], ["F", "2i", 0.4777, 0.7391, 0.0459], ["F", "2i", 0.4773, 0.7444, 0.3675]], "relaxed_in": "r²SCAN+U+rVV10 (U = 3 eV on Cu)", "starting_structure": "a guess, made by putting other elements into another crystal's structure, and relaxing or resizing it with learned potentials"}, "values": {"plasma_frequency_eV": 0.61, "rms_fermi_velocity_1e5_m_per_s": 0.62, "resistivity_times_mean_free_path_1e-16_ohm_m2": 88.7, "lowest_plasma_frequency_eV": 0.47, "highest_plasma_frequency_eV": 0.73, "resistivity_times_mean_free_path_along_best_axis_1e-16_ohm_m2": 64.4, "resistivity_times_mean_free_path_along_worst_axis_1e-16_ohm_m2": 128, "spin_polarisation_of_current_percent": -100}, "ground_state": {"method": "r²SCAN+U+rVV10", "program": "dft", "energy_above_hull_meV_per_atom": 6, "magnetic_order": "ferromagnetic"}, "notes_on_the_results": {"notes": ["The plasma frequency is 0.73 eV at 24° from the normal to the bc plane, 0.59 at 17° from [011] and 0.47 at 2° from [11−1], with a root mean square of 0.61.", "The resistivity times λ is 64.4 × 10⁻¹⁶ Ω m² at 23° from the normal to the bc plane, 95.5 at 13° from [011] and 128 at 2° from [11−1], with a harmonic mean of 88.7.", "The mean plasma frequency is 0.01 eV for the majority spin and 0.61 eV for the minority spin, which add in squares. In these sums the two spins have 0.00 and 0.45 states per eV and atom. With one relaxation time, the current's spin polarisation is 100%, in favour of the minority spin.", "The remaining notes are on the crystal's structure and ground state.", "The ground state's Fermi level lies about 0.3 eV below a gap of about 1.6 eV, with 2 holes between them for every 15 atoms.", "The crystal comes out as a metal with its U, which suits insulators: a U favours moments, and an order of charges or orbitals that would open a gap can be missed."]}, "run_times": {"this_property": ["r²SCAN+U+rVV10 single point with band energies, 9 runs (15 atoms, 600 k-points, spin-polarised): from 48 s (bands at 217 k-points) to 96 s (bands at 421 k-points) on 16 vCPUs (AMD EPYC), summing to 10 min.", "BoltzTraP2, band interpolation and Boltzmann transport, 3 runs (15 atoms, 10 bands): from 5 s (217 irreducible k-points) to 13 s (1,684 irreducible k-points) on 4 vCPUs (Intel Xeon), summing to 24 s.", "Together these used 2.8 vCPU-hours."]}}